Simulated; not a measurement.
{"material": "P4₂/nmc HfO₂(001) on C2/m In₂Ge₂O₇(010)", "family": "junctions of semiconductors and insulators", "design": {"substrate": "In2Ge2O7", "film": "HfO2 P4_2/nmc", "fit": 1}, "method": "One abrupt interface between two stoichiometric slabs in vacuum, at 0 K, with the film strained to the substrate. Indices are on the axes of each space group's standard setting. Each crystal was relaxed beforehand in r²SCAN+rVV10 in VASP. The learned potential PET-MAD ranked its faces and endings, and with D3 chose the arrangement, and but for magnetic metals and some other magnets set the film's thinning and inner displacements and each slab's far face, which DFT holds as they are. r²SCAN+rVV10 in our DFT code (PAW, 480 eV, dipole correction) relaxed up to 6 Å on each side of the interface, and the same atoms of each slab alone, for up to three pairs of endings. The values are those of the pair with the highest work of separation less the cost of its two cuts, which is the potential's less what the bare slabs gain in DFT. A further search with PET-MAD and D3 then tried the film's other turns and mirror images, with the endings that had ranked first. The best placing of each was relaxed in the same way. They're ranked against single points of the first search's leading pair on that build, whose relaxed bare substrate they use where they share it. Another orientation is ranked by its joined cell's energy, as far as that holds with and without the change in the bare film's. A lead of under 0.05 J/m² counts as a tie, or under 0.2 where a cell has rearranged. Band edges are those of the unstrained bulk crystals in HSE06, plus any spin–orbit shift, lined up by the atoms' potentials in each slab's middle, and followed to the interface along any field there. The spin–orbit shifts of In₂Ge₂O₇ and HfO₂ are from r²SCAN in VASP.", "check_against_measurements": {"summary": "The valence offsets were compared with published measurements on 103 pairs, whatever face was measured, and the conduction offsets on 40, many of them derived from measured gaps. They were 0.91 and 0.93 eV off (root mean square). Half of the valence offsets were within 0.38 eV, but 19 missed by over 1 eV, and the worst by 3.9 eV. Sorted afterwards, those with a face that is said to be made neutral by a partly filled plane, or with a warning of a field, did no better than predicting no change, and those with a gap of over 6 eV were about 1.2 eV off. The work and the dipole are unchecked. About a fifth of the library was added after this comparison: most of its magnets, ordered alloys and semimetals, every crystal of over 24 atoms, and those with Pr, Nd or a noble gas.", "properties": {"valence offset": {"bar": "missed, with a mean error in a change of 0.92 eV, against a bar of 0.35 and 1.76 for predicting no change", "least_change_taken_as_resolved": "0.95 eV"}, "conduction offset": {"bar": "missed, with a mean error in a change of 0.70 eV, against a bar of 0.35 and 1.42 for predicting no change", "least_change_taken_as_resolved": "0.95 eV"}}}, "warnings": ["Nothing tests how far the two crystals would react in time, or whether this interface could be grown. Other faces, endings or oxygen contents can give very different values."], "caution": "Some of these results are doubtful; see the notes after them.", "substrate": {"formula": "In2Ge2O7", "space_group": "C2/m", "lattice_lengths_A": [6.693, 8.808, 4.938], "face": "(010)", "cells_in_the_ending": 1, "outer_planes_before_relaxing": "InO₂, Ge₂O₃ at 1.7 Å", "on_the_relaxed_bare_face": "each element's outermost atom lies at a depth of 0.0 Å for O, 0.2 Å for In and 1.5 Å for Ge", "hse06_gap_eV": 3.87, "r2scan_rvv10_gap_without_spin_orbit_coupling_eV": 2.73, "spin_orbit_coupling_included": true, "bare_ionisation_energy_eV": 8.21, "bare_electron_affinity_eV": 4.34}, "film": {"formula": "HfO2", "space_group": "P4_2/nmc", "lattice_lengths_A": [3.564, 3.564, 5.152], "face": "(001)", "cells_in_the_ending": 1, "outer_planes_before_relaxing": "O, Hf at 1.0 Å, O at 2.1 Å, O at 2.6 Å", "on_the_relaxed_bare_face": "each element's outermost atom lies at a depth of 0.0 Å for O and 0.9 Å for Hf", "note": "The lattice lengths are the unstrained crystal's, and the bare levels the strained film's.", "hse06_gap_eV": 6.3, "r2scan_rvv10_gap_without_spin_orbit_coupling_eV": 5.15, "spin_orbit_coupling_included": true, "bare_ionisation_energy_eV": 8.85, "bare_electron_affinity_eV": 2.55}, "fit": "5 cells of HfO₂(001) on 2 of In₂Ge₂O₇(010), with [110] along [001], in 64.6 Å² and 215 atoms; the film is strained by +4.2% and −2.4% in the plane and +0.1% along its normal", "values": {"valence_offset_eV": -0.04, "conduction_offset_eV": 2.39, "work_of_separation_J_per_m2": 1.76, "shortest_distance_across_A": 2.07, "interface_dipole_eV": 0.6, "alignment": "between types I and II, as the two valence edges are nearly level"}, "standard_errors": {}, "definitions": {"valence_offset_eV": "The film's valence edge less the substrate's.", "conduction_offset_eV": "The film's conduction edge less the substrate's.", "work_of_separation_J_per_m2": "The energy to part the interface into two relaxed slabs, with the film still strained.", "shortest_distance_across_A": "The shortest distance between an atom of the substrate and one of the film.", "interface_dipole_eV": "How far joining raises the film's levels against the substrate's, from where a common vacuum level puts them."}, "search": ["the learned potential PET-MAD, with D3's dispersion, relaxed 32 placings in its first search and 32 more in its further one, and has a work of separation of 1.67 J/m² for the reported placing", "In₂Ge₂O₇ ends, before relaxing and in one cell of its face, in InO₂, Ge₂O₃ at 1.7 Å", "HfO₂ ends, before relaxing and in one cell of its face, in O, Hf at 1.0 Å, O at 2.1 Å, O at 2.6 Å"], "other_endings": ["in the same functional, on the earlier build, with the film mirrored or reversed, which ranks 0.33 J/m² behind: valence offset +0.27 eV, conduction offset +2.71 eV, dipole +0.84 eV and work of separation 1.44 J/m², with Hf–O nearest across (its joined cell's furthest atom, of Hf, moved 1.45 Å; less sure, for a rearranged joined cell)"], "bonding": "shortest distance across 2.07 Å (O–In, the film's atom first); contacts within 1.17 times their covalent radii and 0.7 Å of both atoms' shortest: O–In 6.2 per nm² at 2.07–2.14 Å, Hf–O 6.2 per nm² at 2.19–2.46 Å", "structure": {"cell_A": [[4.938, 0.0, 0.0], [2.082, 13.077, 0.0], [0.0, 0.0, 53.76]], "symbols": "In O O Ge Ge O O O O O In In O O Ge Ge O O O O O In In O O Ge Ge O O O O O In In O O Ge Ge O O O O O In In O O Ge Ge O O O O O In In O O Ge Ge O O O O O In In O O Ge Ge O O O O O In In O O Ge Ge O O O O O In In O O Ge Ge O O O O O In In O O Ge Ge O O O O O In O Hf O O Hf O O Hf O O Hf O O Hf O O Hf O O Hf O O Hf O O Hf O O Hf O O Hf O O Hf O O Hf O O Hf O O Hf O O Hf O O Hf O O Hf O O Hf O O Hf O O Hf O O Hf O O Hf O O Hf O O Hf O O Hf O O Hf O O Hf O O Hf O O Hf O O Hf O O Hf O O Hf O O Hf O O Hf O", "substrate_atoms": 110, "positions_from_the_learned_potential_A": [[4.22, 3.27, 7.38], [0.71, 1.85, 7.17], [2.79, 4.69, 7.16], [1.89, 5.06, 8.63], [1.62, 1.48, 8.63], [2.47, 0.0, 8.25], [5.45, 4.0, 8.93], [3.0, 2.54, 8.93], [2.84, 5.07, 10.12], [0.67, 1.47, 10.12], [4.22, 3.27, 10.53], [4.94, 0.0, 11.47], [4.9, 4.84, 11.76], [3.55, 1.7, 11.76], [2.55, 1.73, 13.19], [0.96, 4.81, 13.19], [1.76, 3.27, 13.19], [1.22, 0.59, 13.19], [2.29, 5.95, 13.19], [3.52, 1.7, 14.66], [4.93, 4.84, 14.66], [4.94, 0.0, 14.9], [4.22, 3.27, 15.89], [0.71, 1.57, 16.13], [2.8, 4.97, 16.13], [1.83, 5.0, 17.6], [1.68, 1.54, 17.6], [2.47, 0.0, 17.6], [5.44, 3.86, 17.6], [3.01, 2.68, 17.6], [2.8, 4.97, 19.06], [0.71, 1.57, 19.06], [4.22, 3.27, 19.3], [4.94, 0.0, 20.3], [4.93, 4.84, 20.54], [3.52, 1.7, 20.54], [2.55, 1.73, 22.0], [0.96, 4.81, 22.0], [1.76, 3.27, 22.0], [1.22, 0.59, 22.0], [2.29, 5.95, 22.0], [3.55, 1.64, 23.45], [4.92, 4.82, 23.43], [2.09, 13.07, 23.78], [4.25, 3.19, 24.62], [0.65, 1.4, 25.29], [2.83, 4.8, 24.82], [1.79, 5.08, 26.19], [1.64, 1.46, 26.77], [1.32, 6.66, 25.68], [5.28, 4.15, 26.17], [2.99, 2.5, 26.3], [2.62, 5.18, 27.74], [0.86, 2.34, 28.11], [4.07, 3.52, 27.76], [2.8, 9.81, 7.38], [4.22, 8.39, 7.17], [6.3, 11.22, 7.16], [5.4, 11.6, 8.63], [5.13, 8.02, 8.63], [1.04, 6.54, 8.25], [4.02, 10.54, 8.93], [1.57, 9.08, 8.93], [6.35, 11.6, 10.12], [4.18, 8.01, 10.12], [2.8, 9.81, 10.53], [3.51, 6.54, 11.47], [3.47, 11.38, 11.76], [2.12, 8.24, 11.76], [6.06, 8.27, 13.19], [4.47, 11.34, 13.19], [5.27, 9.81, 13.19], [4.73, 7.13, 13.19], [5.8, 12.49, 13.19], [2.09, 8.24, 14.66], [3.5, 11.38, 14.66], [3.51, 6.54, 14.9], [2.8, 9.81, 15.89], [4.22, 8.11, 16.13], [6.31, 11.5, 16.13], [5.34, 11.54, 17.6], [5.19, 8.07, 17.6], [5.98, 6.54, 17.6], [4.01, 10.4, 17.6], [1.58, 9.22, 17.6], [6.31, 11.5, 19.06], [4.22, 8.11, 19.06], [2.8, 9.81, 19.3], [3.51, 6.54, 20.3], [3.5, 11.38, 20.54], [2.09, 8.24, 20.54], [6.06, 8.27, 22.0], [4.47, 11.34, 22.0], [5.27, 9.81, 22.0], [4.73, 7.13, 22.0], [5.8, 12.49, 22.0], [2.14, 8.29, 23.41], [3.49, 11.42, 23.47], [3.48, 6.51, 23.69], [2.84, 9.86, 24.66], [4.11, 8.08, 24.97], [6.4, 11.72, 25.3], [5.45, 11.54, 26.8], [5.29, 7.95, 26.25], [4.43, 12.97, 27.33], [4.15, 10.4, 26.35], [1.6, 9.16, 26.22], [6.5, 10.93, 28.15], [4.47, 7.75, 27.81], [2.98, 9.34, 27.78], [2.51, 4.78, 46.6], [3.71, 6.08, 45.64], [2.44, 7.39, 44.75], [2.51, 4.77, 43.98], [1.22, 6.06, 43.05], [2.43, 7.36, 42.04], [2.51, 4.73, 41.42], [3.7, 6.05, 40.41], [2.43, 7.35, 39.4], [2.5, 4.74, 38.86], [1.23, 6.05, 37.85], [2.42, 7.35, 36.81], [2.5, 4.74, 36.29], [3.7, 6.05, 35.25], [2.36, 7.32, 34.25], [2.56, 4.81, 33.58], [1.26, 6.08, 32.62], [1.84, 7.82, 31.74], [2.39, 5.3, 30.73], [3.41, 6.38, 29.36], [2.03, 7.94, 29.05], [4.9, 7.4, 46.6], [6.1, 8.7, 45.64], [4.83, 10.01, 44.75], [4.9, 7.38, 43.98], [3.61, 8.68, 43.05], [4.82, 9.97, 42.04], [4.9, 7.35, 41.42], [6.09, 8.66, 40.41], [4.82, 9.97, 39.4], [4.9, 7.35, 38.86], [3.62, 8.66, 37.85], [4.82, 9.97, 36.81], [4.89, 7.35, 36.29], [6.09, 8.66, 35.25], [4.89, 10.03, 34.33], [4.77, 7.27, 33.6], [3.48, 8.53, 32.63], [4.62, 9.97, 31.81], [4.34, 7.56, 30.75], [5.57, 9.05, 30.11], [4.15, 10.3, 29.25], [2.35, 10.01, 46.6], [3.55, 11.32, 45.64], [2.28, 12.62, 44.75], [2.35, 10.0, 43.98], [6.0, 11.29, 43.05], [2.27, 12.59, 42.04], [2.35, 9.96, 41.42], [3.54, 11.28, 40.41], [2.27, 12.58, 39.4], [2.35, 9.97, 38.86], [6.01, 11.28, 37.85], [2.27, 12.58, 36.81], [2.35, 9.97, 36.29], [3.54, 11.28, 35.25], [2.2, 12.53, 34.25], [2.39, 9.95, 33.67], [5.97, 11.19, 32.75], [6.81, 12.82, 31.68], [1.92, 10.42, 30.93], [2.85, 11.82, 29.83], [4.7, 0.18, 29.0], [4.75, 12.63, 46.6], [3.86, 0.85, 45.64], [2.59, 2.16, 44.75], [4.75, 12.61, 43.98], [1.37, 0.83, 43.05], [2.58, 2.13, 42.04], [4.75, 12.58, 41.42], [3.85, 0.82, 40.41], [2.58, 2.12, 39.4], [4.74, 12.58, 38.86], [1.38, 0.81, 37.85], [2.58, 2.12, 36.81], [4.74, 12.58, 36.29], [3.85, 0.82, 35.25], [2.63, 2.17, 34.31], [4.65, 12.59, 33.58], [1.31, 0.83, 32.61], [2.51, 2.35, 31.8], [4.23, 12.96, 30.81], [3.64, 1.14, 30.27], [2.98, 2.79, 29.36], [5.05, 2.16, 46.6], [1.32, 3.47, 45.64], [4.98, 4.78, 44.75], [5.06, 2.15, 43.98], [3.76, 3.44, 43.05], [4.98, 4.74, 42.04], [5.06, 2.12, 41.42], [1.31, 3.43, 40.41], [4.97, 4.74, 39.4], [5.05, 2.12, 38.86], [3.78, 3.43, 37.85], [4.97, 4.74, 36.81], [5.05, 2.12, 36.29], [1.31, 3.43, 35.25], [4.99, 4.72, 34.29], [5.08, 2.1, 33.75], [3.9, 3.44, 32.78], [5.07, 4.7, 31.72], [5.08, 2.28, 31.13], [1.26, 3.7, 30.1], [4.93, 4.94, 29.1]], "relaxed_positions_A": [[4.22, 3.27, 7.38], [0.71, 1.85, 7.17], [2.79, 4.69, 7.16], [1.89, 5.06, 8.63], [1.62, 1.48, 8.63], [2.47, 0.0, 8.25], [5.45, 4.0, 8.93], [3.0, 2.54, 8.93], [2.84, 5.07, 10.12], [0.67, 1.47, 10.12], [4.22, 3.27, 10.53], [4.94, 0.0, 11.47], [4.9, 4.84, 11.76], [3.55, 1.7, 11.76], [2.55, 1.73, 13.19], [0.96, 4.81, 13.19], [1.76, 3.27, 13.19], [1.22, 0.59, 13.19], [2.29, 5.95, 13.19], [3.52, 1.7, 14.66], [4.93, 4.84, 14.66], [4.94, 0.0, 14.9], [4.22, 3.27, 15.89], [0.71, 1.57, 16.13], [2.8, 4.97, 16.13], [1.83, 5.0, 17.6], [1.68, 1.54, 17.6], [2.47, 0.0, 17.6], [5.44, 3.86, 17.6], [3.01, 2.68, 17.6], [2.8, 4.97, 19.06], [0.71, 1.57, 19.06], [4.22, 3.27, 19.3], [4.94, 0.0, 20.3], [4.93, 4.84, 20.54], [3.52, 1.7, 20.54], [2.55, 1.73, 22.0], [0.96, 4.81, 22.0], [1.76, 3.27, 22.0], [1.22, 0.59, 22.0], [2.29, 5.95, 22.0], [3.56, 1.64, 23.44], [4.91, 4.81, 23.42], [2.09, 13.07, 23.79], [4.24, 3.19, 24.62], [0.67, 1.4, 25.27], [2.82, 4.79, 24.81], [1.78, 5.08, 26.18], [1.64, 1.46, 26.77], [1.34, 6.66, 25.66], [5.27, 4.16, 26.16], [3.0, 2.49, 26.29], [2.61, 5.17, 27.73], [0.86, 2.35, 28.1], [4.07, 3.52, 27.76], [2.8, 9.81, 7.38], [4.22, 8.39, 7.17], [6.3, 11.22, 7.16], [5.4, 11.6, 8.63], [5.13, 8.02, 8.63], [1.04, 6.54, 8.25], [4.02, 10.54, 8.93], [1.57, 9.08, 8.93], [6.35, 11.6, 10.12], [4.18, 8.01, 10.12], [2.8, 9.81, 10.53], [3.51, 6.54, 11.47], [3.47, 11.38, 11.76], [2.12, 8.24, 11.76], [6.06, 8.27, 13.19], [4.47, 11.34, 13.19], [5.27, 9.81, 13.19], [4.73, 7.13, 13.19], [5.8, 12.49, 13.19], [2.09, 8.24, 14.66], [3.5, 11.38, 14.66], [3.51, 6.54, 14.9], [2.8, 9.81, 15.89], [4.22, 8.11, 16.13], [6.31, 11.5, 16.13], [5.34, 11.54, 17.6], [5.19, 8.07, 17.6], [5.98, 6.54, 17.6], [4.01, 10.4, 17.6], [1.58, 9.22, 17.6], [6.31, 11.5, 19.06], [4.22, 8.11, 19.06], [2.8, 9.81, 19.3], [3.51, 6.54, 20.3], [3.5, 11.38, 20.54], [2.09, 8.24, 20.54], [6.06, 8.27, 22.0], [4.47, 11.34, 22.0], [5.27, 9.81, 22.0], [4.73, 7.13, 22.0], [5.8, 12.49, 22.0], [2.15, 8.3, 23.4], [3.48, 11.42, 23.46], [3.47, 6.51, 23.7], [2.85, 9.86, 24.67], [4.14, 8.09, 24.94], [6.39, 11.73, 25.3], [5.45, 11.54, 26.8], [5.3, 7.95, 26.23], [4.42, 12.97, 27.32], [4.16, 10.4, 26.35], [1.61, 9.16, 26.21], [6.5, 10.93, 28.14], [4.46, 7.74, 27.78], [2.99, 9.35, 27.78], [2.54, 4.8, 46.59], [3.74, 6.11, 45.63], [2.47, 7.41, 44.74], [2.54, 4.79, 43.97], [1.25, 6.08, 43.04], [2.46, 7.38, 42.04], [2.54, 4.75, 41.41], [3.73, 6.07, 40.4], [2.46, 7.37, 39.39], [2.53, 4.76, 38.85], [1.26, 6.07, 37.85], [2.46, 7.38, 36.8], [2.53, 4.76, 36.29], [3.73, 6.07, 35.25], [2.37, 7.33, 34.24], [2.57, 4.82, 33.56], [1.26, 6.08, 32.62], [1.83, 7.84, 31.73], [2.4, 5.31, 30.72], [3.42, 6.39, 29.36], [2.03, 7.94, 29.04], [4.93, 7.42, 46.59], [6.13, 8.72, 45.63], [4.86, 10.03, 44.74], [4.93, 7.41, 43.97], [3.64, 8.7, 43.04], [4.85, 9.99, 42.04], [4.93, 7.37, 41.41], [6.12, 8.68, 40.4], [4.85, 9.99, 39.39], [4.93, 7.37, 38.85], [3.65, 8.68, 37.85], [4.85, 9.99, 36.8], [4.93, 7.38, 36.29], [6.12, 8.68, 35.25], [4.91, 10.05, 34.32], [4.77, 7.26, 33.59], [3.48, 8.53, 32.62], [4.63, 9.96, 31.81], [4.33, 7.57, 30.74], [5.59, 9.05, 30.13], [4.15, 10.3, 29.24], [2.38, 10.03, 46.59], [3.58, 11.34, 45.63], [2.31, 12.64, 44.74], [2.38, 10.02, 43.97], [6.03, 11.31, 43.04], [2.31, 12.61, 42.04], [2.38, 9.99, 41.41], [3.57, 11.3, 40.4], [2.3, 12.61, 39.39], [2.38, 9.99, 38.85], [6.04, 11.3, 37.85], [2.3, 12.61, 36.8], [2.38, 9.99, 36.29], [3.57, 11.3, 35.25], [2.22, 12.54, 34.23], [2.41, 9.96, 33.66], [5.99, 11.2, 32.75], [6.81, 12.84, 31.66], [1.94, 10.43, 30.93], [2.87, 11.83, 29.83], [4.71, 0.19, 28.99], [4.78, 12.65, 46.59], [3.89, 0.87, 45.63], [2.62, 2.18, 44.74], [4.78, 12.64, 43.97], [1.4, 0.85, 43.04], [2.61, 2.15, 42.04], [4.78, 12.6, 41.41], [3.88, 0.84, 40.4], [2.61, 2.14, 39.39], [4.77, 12.61, 38.85], [1.41, 0.84, 37.85], [2.61, 2.14, 36.8], [4.77, 12.61, 36.29], [3.88, 0.84, 35.25], [2.67, 2.2, 34.3], [4.66, 12.61, 33.57], [1.32, 0.83, 32.6], [2.53, 2.33, 31.8], [4.24, 12.96, 30.8], [3.65, 1.15, 30.27], [2.98, 2.79, 29.36], [5.08, 2.19, 46.59], [1.35, 3.49, 45.63], [5.01, 4.8, 44.74], [5.09, 2.17, 43.97], [3.79, 3.47, 43.04], [5.01, 4.76, 42.04], [5.09, 2.14, 41.41], [1.34, 3.45, 40.4], [5.0, 4.76, 39.39], [5.08, 2.14, 38.85], [3.81, 3.45, 37.85], [5.0, 4.76, 36.8], [5.08, 2.14, 36.29], [1.34, 3.45, 35.25], [5.01, 4.73, 34.28], [5.12, 2.11, 33.74], [3.92, 3.44, 32.78], [5.08, 4.7, 31.71], [5.1, 2.28, 31.13], [1.26, 3.71, 30.1], [4.94, 4.95, 29.09]], "largest_force_eV_per_A": 0.079}, "notes_on_the_results": {"warnings": ["The comparison with measurements was made on an earlier build than this pair's runs, and wasn't repeated on theirs."]}, "run_times": ["structure search with the learned potential PET-MAD and D3 (215 atoms): 1,004 s on 16 vCPUs (AMD EPYC).", "r²SCAN+rVV10 potentials and edges of a bulk crystal in our DFT code, 2 runs (6 to 11 atoms): 4 to 6 s each on 16 vCPUs (AMD EPYC).", "HSE06 band edges of a bulk crystal in our DFT code, 2 runs (6 to 11 atoms): 7 to 14 s each on 16 vCPUs (AMD EPYC, Intel Xeon).", "r²SCAN+rVV10 relaxation of a slab in our DFT code, 3 runs (105 to 215 atoms): 142 to 1,406 s each on 16 vCPUs (Intel Xeon).", "r²SCAN+rVV10 single point of a slab in our DFT code, 3 runs (105 to 215 atoms): 43 to 393 s each on 16 vCPUs (AMD EPYC, Intel Xeon).", "structure search with the learned potential PET-MAD and D3 (215 atoms): 742 s on 16 vCPUs (AMD EPYC).", "r²SCAN+rVV10 single point of a slab in our DFT code, 2 runs (215 atoms): 184 to 242 s each on 16 vCPUs (Intel Xeon).", "r²SCAN+rVV10 single point of a slab in our DFT code, 3 runs (105 to 110 atoms): 81 to 351 s each on 8 vCPUs (Intel Xeon).", "potentials and band edges of a bulk crystal in our DFT code, in r²SCAN+rVV10, 2 runs (6 to 11 atoms): 6 to 9 s each on 16 vCPUs (AMD EPYC, Intel Xeon).", "r²SCAN+rVV10 relaxation of a slab in our DFT code (215 atoms): 933 s on 32 vCPUs (Intel Xeon).", "r²SCAN+rVV10 relaxation of a slab in our DFT code (105 atoms): 254 s on 16 vCPUs (Intel Xeon).", "HSE06 band edges of In₂Ge₂O₇, at listed points and over the zone, in our DFT code (11 atoms): 20 s on 16 vCPUs (Intel Xeon).", "HSE06 band edges of HfO₂, at listed points and over the zone, in our DFT code (6 atoms): 7 s on 16 vCPUs (AMD EPYC)."]}